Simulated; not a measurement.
{"film": "amorphous In–Ga–Sn oxide (In:Ga:Sn = 1:1:1)", "defect": "one H in an oxygen vacancy", "series": "Single H atoms in oxygen vacancies in amorphous In–Ga–Sn oxide (In:Ga:Sn = 1:1:1), from site to site", "method": "Plane-wave PAW DFT in our DFT code, at the one k-point (¼, ¼, ¼) and at the film's own fixed lattice. r²SCAN found the structures, with the middle of a smooth cutoff at 330 eV in the searches and then at 540 eV. HSE06, DD-PBE0 and HISS are single points at those structures, at 510 eV. DD-PBE0 has 1/ε∞ = 0.269 of exact exchange, by the film's calculated ε∞, and HISS is a double range-separated hybrid. An even number of electrons was relaxed without spin, and then tested for a lower magnetic state in r²SCAN, but in the hybrids only at saddles with a narrow gap. \"HSE06, relaxed\" is no single point, but has each structure converged again in HSE06. At each charge DFT relaxed starting structures about the site, and for a full shell that stayed there a learned potential proposed more. The lowest form at the site was taken, which needn't be the lowest in the cell. Where hops were searched, it then settled, step by step, into any lower minimum that it reaches with its electrons kept, either over less than 0.2 eV or, if that minimum is no hop away, by a way no higher than its lowest hop. Values are for the settled form unless they say otherwise. Only forms with the H on metal were searched, and a hydroxyl beside trapped electrons may lie lower, as one did by 1.1 eV in r²SCAN in a cell of amorphous SnO₂. Further electrons count as the defect's if a metal within 4.2 Å of the H has a good share of them, so their trap may be a new bond beside it. Some starts at −1 moved metals, an O or the H by 1 to 3 Å to make room for one, and how fast such a form arises is unknown. The learned potential followed up only the first round of those starts, and only where that gave a new or lower form. A hop moves an O or H by over 1.5 Å to another site, or changes what an H is bonded to. It keeps any trapped electrons at every minimum and saddle on its way, and in r²SCAN has a barrier back of at least 0.15 eV. Its barrier is r²SCAN's highest saddle over the start, with no zero-point energy or correction for images. Where it has several, those within 0.1 eV of that one were tested too, and some lower ones, as where its prefactor is large. Its rate adds the waiting time over any of them that lengthens the wait by a quarter or more in some method. An untested one may still be the slowest. A rate is along that one way, and counts no time in any minimum but the start. A hop's end may fall further. A single hop may be undone, so these aren't the activation energies of diffusion. Climbing-image nudged elastic bands (NEBs) ran towards the likeliest neighbouring minima. A saddle was sought at each hump, and any that converged was relaxed down both sides, until saddles, or NEBs with no hump, joined the two ends, or a few rounds had run. The lowest hops found are given, with each sort of end in turn. Rates are from harmonic transition-state theory with quantum modes and no thermal expansion, times Skodje and Truhlar's tunnelling factor for a parabolic barrier. A prefactor is one saddle's rate divided by exp(−barrier/kT), so it includes the zero-point energy, which the barrier leaves out. Every method's rate has r²SCAN's prefactor, in which any other mode within 15 cm⁻¹ of zero counts as 15. The modes are the whole cell's, at the lower cutoff. Structures and charges are r²SCAN's. A metal counts as bonded to O and to H within 2.65 and 2.45 Å for In, 2.35 and 2.2 Å for Ga and 2.6 and 2.35 Å for Sn. A bond to O is broken or made if it passes that by 0.15 Å on both sides. Coordinates are in Å from the O, the vacant site, the H or the middle of two H.", "film's_making": "The film is modelled by 6 cubic and periodic cells of 152 atoms, with no surface and no hydrogen of their own. They're fully oxidised (In at +3, Ga at +3, Sn at +4), so no cation dopes them, and they have no carriers. A learned potential cooled each from a melt, at 30 K/ps from 1,900 to 700 K, at no pressure. Its cations began mixed at random, and cells so small can't show whether they would separate. r²SCAN relaxed the cells to zero pressure, though a cube keeps a shear stress, mostly of 1 to 2 GPa, and aged them: it put a vacancy (neutral, and +2) or a proton at each O, or a hydride beside each metal atom, relaxed, undid that and relaxed again, and kept forms that were over 0.04 eV lower with no O–O or metal–metal bond. A wider search can still find lower ones. A sputtered or ALD film isn't made so, and its structure may differ.", "known_errors": "A random sample of defects was repeated, across some tens of amorphous oxides of In or Sn with various other cations. At the same structures, 55 r²SCAN barriers differed in VASP by 0.04 eV (root mean square; 5% of their mean). Against the RPA at the same structures, 227 barriers differed by 14% of their mean in r²SCAN, 8% in HSE06, 7% in DD-PBE0 and 18% in HISS (root mean squares). On average r²SCAN's were 7% lower, and HISS's 7% higher. The following tests are of the same methods in amorphous In–Ga–Zn oxides, and not in this film. At 34 sites r²SCAN's search was repeated with twice the effort and another seed. Of their 50 lowest barriers, 37 stayed within 0.05 eV. The rest moved by a median of 24%, and three several-fold, mostly as the defect began in another form. At the full cutoff and with opposite finite differences, 12 hops' r²SCAN prefactors moved by 0.08 of a decade (root mean square; 20%), but the harmonic approximation itself wasn't tested. Converged again in cells eight times as large, in r²SCAN at the lower cutoff, 61 barriers moved by 0.10 eV (root mean square; 12% of their mean), and most where the defect rearranges the film widely. Nine more had saddles whose filled level lay over r²SCAN's conduction edge or within 0.3 eV of it, and at least four of those ionised. Even with their electrons kept at the defect, the nine fell by 25% on average (17% in HSE06 at those structures), and two by over 75%.", "lab_check": "Nothing that this method gives for defects in this film has been checked against measurements. Against six measured amorphous oxides with Sn or Mg, HSE06's gaps were on average 31% too narrow, and HISS's and DD-PBE0's 12 and 15% off (root mean squares). What follows is of the same method in oxides of In, Ga and Zn alone. We found no measured barrier or rate that is known to be this defect's, so these values are unchecked. Models of films' anneals and transistors' drift that were built on like calculations have missed their tests against measurements.", "cell": {"atoms": "In19 Ga19 Sn19 O95", "side_Å": 12.44, "film's_density_g/cm³": 6.24}, "site": "cell 5, site 114 (InGaSn), an O that was chosen at random, apart from its cell's others", "charges": [{"charge": "+1", "start": {"vacant_O_site_in_the_perfect_film": {"its_metals_(and_how_many_O_each_has)": "Ga at 1.85 Å (5 O), Sn at 2.05 Å (6 O), In at 2.09 Å (5 O)", "Bader_charge_e": -1.32, "electron's_potential_energy_over_the_mean_at_O_eV": -0.02}, "hydrogen_is": "H on metal", "hydrogen": [{"nearest_O_Å": 2.594, "its_metals": "Ga at 1.74 Å (4 O), In at 2.15 Å (4 O), Sn at 2.25 Å (5 O)", "Bader_charge_e": -0.52}]}, "search": "36 relaxations at neighbouring places, 21 NEBs and 30 saddles", "ionising": "It can give electrons to the conduction band, as it becomes a hydroxyl. In r²SCAN the lowest such way found has its top 1.38 eV over the start. That is only an upper bound, and has no rate, since the band lies well over its true edge at this k-point.", "hops": [{"hop": "the O about the H rearrange", "saddles_on_the_way": 1, "H_moves_Å": [1.13], "film's_change": {"furthest_move": "O by 1.96 Å", "move_over_0.5_Å": "3 O", "bonds_broken": "1 In–O and 2 Ga–O", "bonds_made": "2 In–O"}, "saddle": {"its_unstable_mode_moves_most": "O", "hydrogen": [{"nearest_O_Å": 2.491, "its_metals": "In at 1.88 Å (5 O), Sn at 2.04 Å (5 O)", "Bader_charge_e": -0.48}], "moving_O's_metals": "Ga at 1.81 Å (4 O), Ga at 1.93 Å (5 O), In at 2.65 Å (5 O)", "atoms_within_3.5_Å_of_the_moving_O_xyz": "O 0.00 0.00 0.00; Ga -1.45 -0.22 -1.06; Ga 0.73 1.52 -0.93; O 2.37 0.60 -0.27; H -2.21 0.78 0.90; O -0.90 1.31 -1.97; Ga 2.14 -1.28 -0.47; In -0.87 1.75 1.79; O -1.22 -1.99 -1.60; O 0.63 0.63 2.69; O 0.38 2.89 0.45; O 2.18 -1.55 1.37; Sn 2.53 0.35 1.84; O 1.33 -2.75 -1.26; O -1.52 -1.74 2.48; Ga 0.32 -2.08 -2.72; O -3.23 -0.13 -1.24", "imaginary_wavenumber_cm⁻¹": 155}, "end": {"hydrogen_is": "H on metal", "hydrogen": [{"nearest_O_Å": 2.288, "its_metals": "Sn at 1.80 Å (5 O), In at 2.24 Å (5 O)", "Bader_charge_e": -0.47}]}, "end_over_the_start_eV": {"r²SCAN": 0.43, "HSE06": 0.35, "DD-PBE0": 0.34, "HISS": 0.28, "HSE06, relaxed": 0.35}, "barrier_eV": {"r²SCAN": 0.73, "HSE06": 0.67, "DD-PBE0": 0.66, "HISS": 0.63, "HSE06, relaxed": 0.67}, "barrier's_range_across_methods": {"eV": 0.1, "percent_of_their_mean": 14}, "zero-point_change_eV": 0.03, "rates": {"100 °C": {"prefactor_THz": 0.84, "log10_of_the_rate_per_second": {"r²SCAN": 2.1, "HSE06": 2.8, "DD-PBE0": 3.0, "HISS": 3.4, "HSE06, relaxed": 2.9}, "range_in_decades": 1.3, "H's_rate_over_D's": 1.0}, "250 °C": {"prefactor_THz": 1.0, "log10_of_the_rate_per_second": {"r²SCAN": 5.0, "HSE06": 5.5, "DD-PBE0": 5.6, "HISS": 5.9, "HSE06, relaxed": 5.6}, "range_in_decades": 0.9, "H's_rate_over_D's": 1.0}, "400 °C": {"prefactor_THz": 1.1, "log10_of_the_rate_per_second": {"r²SCAN": 6.6, "HSE06": 7.0, "DD-PBE0": 7.1, "HISS": 7.3, "HSE06, relaxed": 7.0}, "range_in_decades": 0.7, "H's_rate_over_D's": 1.0}}}, {"hop": "from H on metal to a hydroxyl", "saddles_on_the_way": 1, "H_moves_Å": [2.03], "film's_change": {"furthest_move": "Ga by 1.86 Å", "move_over_0.5_Å": "2 Ga, 5 O and 1 In", "bonds_broken": "2 In–O, 4 Ga–O and 1 Sn–O", "bonds_made": "2 In–O, 4 Ga–O and 1 Sn–O"}, "saddle": {"its_unstable_mode_moves_most": "H", "hydrogen": [{"nearest_O_Å": 1.505, "its_metals": "In at 2.16 Å (4 O), Sn at 2.35 Å (5 O)", "Bader_charge_e": -0.04}], "atoms_within_3.5_Å_of_the_moving_H_xyz": "H 0.00 0.00 0.00; O -0.71 -0.44 -1.25; In 1.08 1.25 1.39; Sn -0.97 -1.02 1.88; O 1.31 0.91 -1.99; In -2.37 0.74 -0.81; O -2.25 0.52 1.36; Ga 1.00 -0.94 -2.31; O -1.52 -2.35 0.53; O -1.02 2.54 -1.28; Ga -1.47 -2.27 -1.38; O 0.48 -2.59 -1.57; O 0.07 0.00 3.29; O 0.69 -2.28 2.37; Ga 2.96 1.26 -1.25", "imaginary_wavenumber_cm⁻¹": 1292}, "end": {"hydrogen_is": "a hydroxyl", "hydrogen": [{"nearest_O_Å": 0.976, "next_O_Å": 1.72, "between_those_O_Å": 2.55, "nearest_O's_metals": "Ga at 1.92 Å (6 O), In at 2.06 Å (6 O)", "Bader_charge_e": 0.62}], "trapped_electrons": {"of_the_highest_filled_level": "In with 4 O has 22% (and gains 0.58 e), Sn with 5 O has 14% (and gains 0.51 e)", "closest_of_those_metals": "In–Sn at 2.88 Å, against 3.34 in the perfect film"}}, "end_over_the_start_eV": {"r²SCAN": -0.54, "HSE06": -0.5, "DD-PBE0": -0.45, "HISS": -0.18, "HSE06, relaxed": -0.47}, "barrier_eV": {"r²SCAN": 1.35, "HSE06": 1.43, "DD-PBE0": 1.47, "HISS": 1.7, "HSE06, relaxed": 1.43}, "barrier's_range_across_methods": {"eV": 0.35, "percent_of_their_mean": 24}, "zero-point_change_eV": -0.12, "rates": {"100 °C": {"prefactor_THz": 2000.0, "log10_of_the_rate_per_second": {"r²SCAN": -2.9, "HSE06": -4.0, "DD-PBE0": -4.5, "HISS": -7.6, "HSE06, relaxed": -4.1}, "range_in_decades": 4.7, "H's_rate_over_D's": 4.0}, "250 °C": {"prefactor_THz": 540.0, "log10_of_the_rate_per_second": {"r²SCAN": 1.7, "HSE06": 1.0, "DD-PBE0": 0.6, "HISS": -1.6, "HSE06, relaxed": 0.9}, "range_in_decades": 3.4, "H's_rate_over_D's": 2.2}, "400 °C": {"prefactor_THz": 330.0, "log10_of_the_rate_per_second": {"r²SCAN": 4.4, "HSE06": 3.8, "DD-PBE0": 3.5, "HISS": 1.8, "HSE06, relaxed": 3.8}, "range_in_decades": 2.6, "H's_rate_over_D's": 1.8}}}, {"hop": "from H on metal to a hydroxyl", "saddles_on_the_way": 1, "H_moves_Å": [3.03], "film's_change": {"furthest_move": "Ga by 0.57 Å", "move_over_0.5_Å": "1 Ga", "bonds_made": "2 In–O and 1 Ga–O"}, "saddle": {"its_unstable_mode_moves_most": "H", "hydrogen": [{"nearest_O_Å": 1.449, "next_O_Å": 2.53, "between_those_O_Å": 2.74, "nearest_O's_metals": "Ga at 1.97 Å (4 O), Sn at 2.14 Å (6 O), In at 2.35 Å (6 O)", "its_metals": "In at 1.97 Å (4 O)", "Bader_charge_e": 0.07}], "atoms_within_3.5_Å_of_the_moving_H_xyz": "H 0.00 0.00 0.00; O -0.77 0.50 -1.12; In 1.25 -0.45 1.46; O 1.42 -0.97 -1.86; In -2.27 -1.26 -0.73; O -0.74 -2.59 -1.12; O 2.90 0.49 0.22; Sn 0.43 0.46 -2.89; O -2.12 -1.52 1.40; Ga -2.34 1.68 -0.96; In 2.03 2.47 -0.41; O 0.94 2.87 1.19; Ga 1.01 -2.73 -1.46; O -3.22 0.47 0.17; O 0.84 0.72 3.14; O 1.92 1.69 -2.23", "imaginary_wavenumber_cm⁻¹": 1214}, "end": {"hydrogen_is": "a hydroxyl", "hydrogen": [{"nearest_O_Å": 0.968, "next_O_Å": 2.46, "between_those_O_Å": 2.73, "nearest_O's_metals": "Sn at 2.16 Å (6 O), In at 2.41 Å (6 O)", "Bader_charge_e": 0.54}], "trapped_electrons": {"of_the_highest_filled_level": "In with 4 O has 16% (and gains 0.53 e), Ga with 4 O has 16% (and gains 0.54 e)", "closest_of_those_metals": "In–Ga at 2.99 Å, against 3.59 in the perfect film"}}, "end_over_the_start_eV": {"r²SCAN": -0.07, "HSE06": -0.11, "DD-PBE0": -0.08, "HISS": 0.14, "HSE06, relaxed": -0.11}, "barrier_eV": {"r²SCAN": 1.39, "HSE06": 1.46, "DD-PBE0": 1.49, "HISS": 1.69, "HSE06, relaxed": 1.46}, "barrier's_range_across_methods": {"eV": 0.3, "percent_of_their_mean": 20}, "zero-point_change_eV": -0.09, "rates": {"100 °C": {"prefactor_THz": 830.0, "log10_of_the_rate_per_second": {"r²SCAN": -3.9, "HSE06": -4.8, "DD-PBE0": -5.2, "HISS": -7.9, "HSE06, relaxed": -4.8}, "range_in_decades": 4.1, "H's_rate_over_D's": 3.5}, "250 °C": {"prefactor_THz": 290.0, "log10_of_the_rate_per_second": {"r²SCAN": 1.1, "HSE06": 0.4, "DD-PBE0": 0.1, "HISS": -1.9, "HSE06, relaxed": 0.4}, "range_in_decades": 2.9, "H's_rate_over_D's": 2.1}, "400 °C": {"prefactor_THz": 190.0, "log10_of_the_rate_per_second": {"r²SCAN": 3.9, "HSE06": 3.4, "DD-PBE0": 3.1, "HISS": 1.6, "HSE06, relaxed": 3.3}, "range_in_decades": 2.3, "H's_rate_over_D's": 1.8}}}]}], "note_on_the_runs": "A run of rough relaxations has up to four, with the time of all and the steps of the longest.", "run_times": ["rough r²SCAN relaxations of a search, in our DFT code, 9 runs (152 atoms): 373 to 957 s each on 4 vCPUs (AMD EPYC, AMD EPYC 9755, Intel Xeon).", "rough r²SCAN bands, with their saddles and descents, in our DFT code, 21 runs (152 atoms): 432 to 3,642 s each on 4 vCPUs (AMD EPYC, AMD EPYC 9755, Intel Xeon).", "r²SCAN saddle search and single point, in our DFT code, 4 runs (152 atoms): 193 to 558 s each on 8 vCPUs (AMD EPYC, AMD EPYC 9755, Intel Xeon).", "single points in HSE06, DD-PBE0, HISS, with the search for lower states, in our DFT code, 6 runs (152 atoms): 37 to 53 s each on one H100.", "HSE06 saddle search and single point, in our DFT code, 3 runs (152 atoms): 32 to 47 s each on one H100.", "r²SCAN relaxation and single point, in our DFT code, 3 runs (152 atoms): 211 to 289 s each on 8 vCPUs (AMD EPYC, AMD EPYC 9755).", "HSE06 relaxation and single point, in our DFT code, 3 runs (152 atoms): 22 to 24 s each on one H100.", "the whole cell's rough r²SCAN force constants, by finite differences, in our DFT code, 4 runs (152 atoms): 145 to 158 s each on one H100."]}